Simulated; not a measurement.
{"series": "Adsorption of AlMe2Cl on hydroxylated Al₂O₃, beyond DFT", "what_changes": "its form and face", "about": "These values are gathered from the members' own records, and the series may have further members that aren't given here. A pair of members is compared in the methods that have both. The methods disagree on it if two put it in opposite orders, each by more than any stated margin, and it's otherwise too close to tell if one is within that margin. Signs are counted likewise. A percentage is null where the mean size is within the margin. Agreement between methods doesn't show that they're right.", "quantities": [{"quantity": "adsorption energy, in eV", "methods_and_checks": ["Plane-wave PAW DFT, with one adsorbate in a periodic slab's cell. A learned potential proposed the poses, r²SCAN+rVV10 relaxed the best, and the other functionals took its lowest structure, which they relaxed again on metals and left as it was elsewhere, so another form may be lower in them. Each value is for the lowest structure found in which the adsorbate stays whole, counted from the clean slab and the free adsorbate, and is negative for binding. A member that reacted in every start, or in effect in its lowest structure, is missing. Reactions weren't searched for and no barrier was calculated, so a member with no remark on a lower product may be only metastable too. Members can also differ in their cell, as each one's coverage shows, and unlike surfaces in their slab's thickness and in how fully they're ended. The methods beyond DFT are single points on r²SCAN+rVV10's structures. The RPA takes the whole slab and PBEsol's orbitals, and rSE adds renormalised single excitations. A CCSD(T)-corrected value is RPA+rSE's on the slab, or failing that r²SCAN+rVV10's, plus CCSD(T)'s difference from it on a capped cluster."], "members": [{"member": "hydroxylated α-Al₂O₃(0001), with 15.3 bridging OH per nm²", "note": "0.7 per nm²; Al bonded to the surface's O at 1.90 Å, hydrogen-bonded; counted from the monomer, though its vapour can be largely dimers; in r²SCAN+rVV10 its class is unchecked against measurements; in RPA+rSE its class is unchecked against measurements", "RPA+rSE": -1.87, "RPA": -1.66, "r²SCAN+rVV10": -2.02, "rev-vdW-DF2": -1.8, "RPBE-D3": -1.77, "HSE06-D3": -2.12, "ωB97M-V": -2.01}, {"member": "amorphous Al₂O₃ with 7.2 OH per nm²", "note": "0.9 per nm²; Al bonded to the surface's O at 1.84 Å, hydrogen-bonded, with 1 O–H bond of the slab opened; counted from a metastable form of the clean slab; counted from the monomer, though its vapour can be largely dimers; in r²SCAN+rVV10 its class is unchecked against measurements; in RPA+rSE its class is unchecked against measurements", "RPA+rSE": -2.13, "RPA": -2.01, "r²SCAN+rVV10": -2.25, "rev-vdW-DF2": -1.94, "RPBE-D3": -1.88, "HSE06-D3": -2.32, "ωB97M-V": -2.28}], "agreement": {"margin": 0.05, "all methods": {"on_each_member's_sign": {"agree": 2, "disagree": 0}, "on_each_pair's_order": {"agree": 1, "disagree": 0}}, "RPA against RPA+rSE": {"on_each_member's_sign": {"agree": 2, "disagree": 0}, "on_each_pair's_order": {"agree": 1, "disagree": 0}, "mean_difference": 0.165, "mean_absolute_difference_as_percent_of_the_mean_size": 8.3, "mean_absolute_difference_in_changes_between_members_as_percent_of_their_mean_size": 34.6}, "r²SCAN+rVV10 against RPA+rSE": {"on_each_member's_sign": {"agree": 2, "disagree": 0}, "on_each_pair's_order": {"agree": 1, "disagree": 0}, "mean_difference": -0.135, "mean_absolute_difference_as_percent_of_the_mean_size": 6.8, "mean_absolute_difference_in_changes_between_members_as_percent_of_their_mean_size": 11.5}, "rev-vdW-DF2 against RPA+rSE": {"on_each_member's_sign": {"agree": 2, "disagree": 0}, "on_each_pair's_order": {"agree": 1, "disagree": 0}, "mean_difference": 0.13, "mean_absolute_difference_as_percent_of_the_mean_size": 6.5, "mean_absolute_difference_in_changes_between_members_as_percent_of_their_mean_size": 46.2}, "RPBE-D3 against RPA+rSE": {"on_each_member's_sign": {"agree": 2, "disagree": 0}, "on_each_pair's_order": {"agree": 1, "disagree": 0}, "mean_difference": 0.175, "mean_absolute_difference_as_percent_of_the_mean_size": 8.8, "mean_absolute_difference_in_changes_between_members_as_percent_of_their_mean_size": 57.7}, "HSE06-D3 against RPA+rSE": {"on_each_member's_sign": {"agree": 2, "disagree": 0}, "on_each_pair's_order": {"agree": 1, "disagree": 0}, "mean_difference": -0.22, "mean_absolute_difference_as_percent_of_the_mean_size": 11.0, "mean_absolute_difference_in_changes_between_members_as_percent_of_their_mean_size": 23.1}, "ωB97M-V against RPA+rSE": {"on_each_member's_sign": {"agree": 2, "disagree": 0}, "on_each_pair's_order": {"agree": 1, "disagree": 0}, "mean_difference": -0.145, "mean_absolute_difference_as_percent_of_the_mean_size": 7.2, "mean_absolute_difference_in_changes_between_members_as_percent_of_their_mean_size": 3.8}}}]}